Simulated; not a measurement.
{"material": "Fd-3m PrMg₂(111) on Fm-3m HfO₂(111)", "family": "metals on semiconductors and insulators", "design": {"substrate": "HfO2 Fm-3m", "film": "PrMg2", "fit": 1}, "method": "One abrupt interface between two stoichiometric slabs in vacuum, at 0 K, with the film strained to the substrate. Indices are on the axes of each space group's standard setting. Each crystal was relaxed beforehand in r²SCAN+rVV10 in VASP. The learned potential PET-MAD ranked its faces and endings, and with D3 chose the arrangement, and but for magnetic metals and some other magnets set the film's thinning and inner displacements and each slab's far face, which DFT holds as they are. r²SCAN+rVV10 in our DFT code (PAW, 480 eV, dipole correction) relaxed up to 6 Å on each side of the interface, and the same atoms of each slab alone, for up to three pairs of endings. The values are those of the pair with the highest work of separation less the cost of its two cuts, which is the potential's less what the bare slabs gain in DFT. Band edges are those of the unstrained bulk crystals in HSE06, plus any spin–orbit shift from r²SCAN in VASP, lined up by the atoms' potentials in each slab's middle, and followed to the interface along any field there.", "check_against_measurements": {"summary": "The barriers were compared with published measurements on 249 pairs, whatever face was measured and with a pair's two barriers related by its measured gap, and were 0.45 eV off for electrons and 0.53 for holes (root mean square), with the largest misses on wide gaps. Their differences between two substrates under one metal beat predicting none, though for electrons only narrowly without the gaps of over 5 eV, but those between two metals on one substrate didn't: they were 0.44 eV off against 0.38, though 70% of those measured at 0.2 eV or more had the right sign. The works were compared with those of 62 pairs, mostly from liquid drops on ceramics or glass and then raised by 28% (the median by which the solid metals' calculated surface energies exceed their liquids' measured surface tensions), and were 0.76 J/m² too high on average, most of all on nitrides, SiC and diamond, and their differences were worse than predicting none (1.04 against 0.54 J/m²). The dipole is unchecked. Where two metals' barriers were calculated to differ by 0.65 eV or more, the measured difference was typically a third of that, so a ranking of metals is the calculation's, and may not hold in real contacts. The 25 electron barriers that were calculated at 0.6 eV or less, with 1.5 eV or more for holes, were 0.5 eV too low on average. About a fifth of the library was added after this comparison: most of its magnets, ordered alloys and semimetals, every crystal of over 24 atoms, and those with Pr, Nd or a noble gas. Eleven electron barriers with those metals, seven of them Cr's, were then 0.77 eV off, or 0.43 without Cr on BN, which was 2.2 eV too low. Three more were stopped unfinished.", "properties": {"electron barrier": {"bar": "missed, with an error in a change of substrate of 0.63 eV, against a bar of 0.40 and 1.31 for predicting no change", "least_change_taken_as_resolved": "0.65 eV"}, "hole barrier": {"bar": "missed, with an error in a change of substrate of 0.80 eV, against a bar of 0.40 and 1.71 for predicting no change", "least_change_taken_as_resolved": "0.8 eV"}}, "failed": {"a barrier's change between two metals on one substrate": "an error of 0.44 eV, against a bar of 0.40 and 0.38 for predicting no change", "work of separation": "an error in a change of 1.04 J/m², against a bar of 0.45 and 0.54 for predicting no change"}}, "known_limit": "Against measurements of liquid metals on crystals with a gap, this method's works of separation did worse than predicting no change. They are those of ideal, clean faces, and can be many times the measured ones, above all on diamond, SiC and nitrides. Our DFT code often warns that a k-mesh, which is shifted off Γ, lacks the crystal's symmetry. For 107 bulk crystals with that warning, the HSE06 gaps were within 0.1 eV of VASP's. Its effect on the slabs is untested.", "warnings": ["The 4f electrons of Pr are held in the core, as for a trivalent atom, by pslibrary's PAW files with an added f projector that was set by agreement with VASP.", "Nothing tests how far the two crystals would react in time, or whether this interface could be grown. Other faces, endings or oxygen contents can give very different values."], "substrate": {"formula": "HfO2", "space_group": "Fm-3m", "lattice_lengths_A": [5.038, 5.038, 5.038], "face": "(111)", "cells_in_the_ending": 1, "outer_planes_before_relaxing": "O, Hf at 0.7 Å, O at 1.5 Å, O at 2.9 Å", "on_the_relaxed_bare_face": "each element's outermost atom lies at a depth of 0.0 Å for O and 0.8 Å for Hf", "hse06_gap_eV": 5.43, "r2scan_rvv10_gap_without_spin_orbit_coupling_eV": 4.29, "spin_orbit_coupling_included": true, "bare_ionisation_energy_eV": 7.87, "bare_electron_affinity_eV": 2.43}, "film": {"formula": "PrMg2", "space_group": "Fd-3m", "lattice_lengths_A": [8.689, 8.689, 8.689], "face": "(111)", "cells_in_the_ending": 1, "outer_planes_before_relaxing": "Pr, Mg at 0.6 Å, Pr at 1.3 Å", "on_the_relaxed_bare_face": "each element's outermost atom lies at a depth of 0.0 Å for Pr and 0.3 Å for Mg", "note": "The lattice lengths are the unstrained crystal's, and the bare levels the strained film's.", "bare_work_function_eV": 3.25}, "fit": "1 cell of PrMg₂(111) on 3 of HfO₂(111), with [1-10] along [1-21], in 33.0 Å² and 81 atoms; the film is strained by +0.4% and +0.4% in the plane and −0.3% along its normal", "values": {"electron_barrier_eV": 0.98, "hole_barrier_eV": 4.45, "work_of_separation_J_per_m2": 1.28, "shortest_distance_across_A": 2.16, "interface_dipole_eV": -0.17}, "standard_errors": {}, "definitions": {"electron_barrier_eV": "The substrate's conduction edge less the Fermi level.", "hole_barrier_eV": "The Fermi level less the substrate's valence edge.", "work_of_separation_J_per_m2": "The energy to part the interface into two relaxed slabs, with the film still strained.", "shortest_distance_across_A": "The shortest distance between an atom of the substrate and one of the film.", "interface_dipole_eV": "How far joining raises the film's levels against the substrate's, from where a common vacuum level puts them."}, "search": ["the learned potential PET-MAD, with D3's dispersion, relaxed 32 placings of 2 pairs of endings, and has a work of separation of 1.56 J/m² for this one", "HfO₂ ends, before relaxing and in one cell of its face, in O, Hf at 0.7 Å, O at 1.5 Å, O at 2.9 Å", "PrMg₂ ends, before relaxing and in one cell of its face, in Pr, Mg at 0.6 Å, Pr at 1.3 Å", "the potential has no spin, and was given La in place of Pr"], "other_endings": ["in the same DFT with PrMg₂ ending in Mg₃, Pr at 1.9 Å, Mg at 2.5 Å, which ranks 0.32 J/m² behind: electron barrier 0.49 eV, hole barrier 4.94 eV, dipole +0.93 eV and work of separation 0.95 J/m², with a bare work function of 3.85 eV for PrMg₂ and Mg–O nearest across (its joined cell's furthest atom, of Mg, moved 0.91 Å; less sure, for charge in r²SCAN's own bands and a slab that may have changed form)"], "bonding": "shortest distance across 2.16 Å (Mg–O, the film's atom first); contacts within 1.17 times their covalent radii and 0.7 Å of both atoms' shortest: Mg–O 3.0 per nm² at 2.16 Å, Pr–O 6.1 per nm² at 2.31–2.45 Å", "structure": {"cell_A": [[0.0, 6.17, 0.0], [-5.344, -3.085, 0.0], [0.0, 0.0, 48.0]], "symbols": "O Hf O O Hf O O Hf O O Hf O O Hf O O Hf O O Hf O O Hf O O Hf O O Hf O O Hf O O Hf O O Hf O O Hf O O Hf O O Hf O O Hf O O Hf O O Hf O O Hf O O Hf O Mg Mg Mg Pr Mg Pr Mg Mg Mg Pr Mg Pr Mg Mg Mg Pr Mg Pr", "substrate_atoms": 63, "positions_from_the_learned_potential_A": [[-3.56, 2.06, 7.04], [-3.57, -0.01, 7.83], [-1.78, 1.03, 8.57], [-3.56, -0.0, 9.97], [-1.79, 1.03, 10.71], [-3.56, 2.06, 11.44], [-1.78, 1.03, 12.91], [-3.56, 2.06, 13.63], [-3.56, 0.0, 14.36], [-3.56, 2.06, 15.81], [-3.56, 0.0, 16.54], [-1.78, 1.03, 17.27], [-3.56, 0.0, 18.72], [-1.78, 1.03, 19.45], [-3.56, 2.06, 20.18], [-1.78, 1.03, 21.68], [-3.57, 2.06, 22.32], [-3.57, 0.0, 23.13], [-3.54, 2.06, 24.59], [-3.57, 0.03, 25.23], [-1.77, 1.04, 26.21], [-5.34, -1.03, 7.04], [-0.0, 6.16, 7.83], [-3.56, 4.11, 8.57], [-5.34, 3.08, 9.97], [-3.57, -2.06, 10.71], [-0.0, 2.06, 11.44], [-3.56, -2.06, 12.91], [-5.34, -1.03, 13.63], [-0.0, 0.0, 14.36], [-5.34, -1.03, 15.81], [-0.0, 0.0, 16.54], [-3.56, -2.06, 17.27], [-0.0, 0.0, 18.72], [-3.56, 4.11, 19.45], [-5.34, -1.03, 20.18], [-3.56, -2.06, 21.67], [-5.34, -1.03, 22.32], [-5.33, 3.08, 23.13], [-0.01, 2.04, 24.59], [-0.02, 6.16, 25.24], [-3.56, 4.12, 26.1], [-1.78, 5.14, 7.04], [-1.78, 3.08, 7.83], [-5.34, 1.03, 8.57], [-1.78, 3.08, 9.97], [-0.01, 4.11, 10.71], [-1.78, 5.14, 11.44], [-0.0, 4.11, 12.91], [-1.78, -1.03, 13.63], [-1.78, 3.09, 14.36], [-1.78, -1.03, 15.81], [-1.78, 3.09, 16.54], [-0.0, 4.11, 17.27], [-1.78, 3.09, 18.72], [0.0, 4.11, 19.45], [-1.78, -1.03, 20.18], [-0.0, 4.11, 21.67], [-1.78, -1.03, 22.32], [-1.78, 3.09, 23.13], [-1.79, -1.01, 24.59], [-1.76, 3.08, 25.23], [-0.0, 4.11, 26.08], [-0.9, -0.52, 40.96], [-3.56, 1.02, 40.96], [-0.9, 2.55, 40.96], [-3.57, 4.11, 39.17], [-1.78, 1.02, 38.51], [-5.34, 1.02, 37.96], [-2.67, 2.57, 36.03], [-5.34, -2.06, 36.03], [-2.67, -0.52, 36.03], [-5.34, 1.02, 34.15], [-3.56, 4.11, 33.53], [-1.77, 1.02, 32.83], [-4.47, -0.47, 31.07], [-1.71, 4.11, 31.06], [-4.47, 2.51, 31.06], [-1.77, 1.01, 28.67], [-5.33, 1.03, 28.22], [-3.56, -2.05, 28.39]], "relaxed_positions_A": [[-3.56, 2.06, 7.04], [-3.57, -0.01, 7.83], [-1.78, 1.03, 8.57], [-3.56, -0.0, 9.97], [-1.79, 1.03, 10.71], [-3.56, 2.06, 11.44], [-1.78, 1.03, 12.91], [-3.56, 2.06, 13.63], [-3.56, 0.0, 14.36], [-3.56, 2.06, 15.81], [-3.56, 0.0, 16.54], [-1.78, 1.03, 17.27], [-3.56, 0.0, 18.72], [-1.78, 1.03, 19.45], [-3.56, 2.06, 20.18], [-1.78, 1.03, 21.65], [-3.56, 2.06, 22.37], [-3.59, -0.01, 23.11], [-3.52, 2.05, 24.55], [-3.57, 0.02, 25.26], [-1.8, 1.02, 26.16], [-5.34, -1.03, 7.04], [-0.0, 6.16, 7.83], [-3.56, 4.11, 8.57], [-5.34, 3.08, 9.97], [-3.57, -2.06, 10.71], [-0.0, 2.06, 11.44], [-3.56, -2.06, 12.91], [-5.34, -1.03, 13.63], [0.0, 0.0, 14.36], [-5.34, -1.03, 15.81], [0.0, 0.0, 16.54], [-3.56, -2.06, 17.27], [0.0, 0.0, 18.72], [-3.56, 4.11, 19.45], [-5.34, -1.03, 20.18], [-3.56, -2.06, 21.64], [-5.35, -1.03, 22.37], [-5.33, 3.07, 23.11], [-0.03, 2.02, 24.55], [-0.02, 6.15, 25.28], [-3.56, 4.11, 26.01], [-1.78, 5.14, 7.04], [-1.78, 3.08, 7.83], [-5.34, 1.03, 8.57], [-1.78, 3.08, 9.97], [-0.01, 4.11, 10.71], [-1.78, 5.14, 11.44], [0.0, 4.11, 12.91], [-1.78, -1.03, 13.63], [-1.78, 3.09, 14.36], [-1.78, -1.03, 15.81], [-1.78, 3.09, 16.54], [0.0, 4.11, 17.27], [-1.78, 3.09, 18.72], [0.0, 4.11, 19.45], [-1.78, -1.03, 20.18], [0.0, 4.11, 21.63], [-1.78, -1.03, 22.37], [-1.77, 3.11, 23.11], [-1.79, -0.99, 24.55], [-1.76, 3.08, 25.28], [0.0, 4.12, 25.98], [-0.88, -0.48, 40.97], [-3.53, 1.06, 40.98], [-0.87, 2.59, 40.98], [-3.54, 4.14, 39.18], [-1.75, 1.06, 38.52], [-5.31, 1.06, 37.97], [-2.64, 2.61, 36.04], [-5.31, -2.02, 36.04], [-2.64, -0.48, 36.04], [-5.31, 1.06, 34.17], [-3.53, 4.15, 33.54], [-1.75, 1.06, 32.78], [-4.46, -0.46, 31.04], [-1.72, 4.14, 31.03], [-4.45, 2.55, 31.05], [-1.77, 1.04, 28.61], [-5.35, 1.02, 28.14], [-3.58, -2.06, 28.33]], "largest_force_eV_per_A": 0.024}, "run_times": ["structure search with the learned potential PET-MAD and D3 (81 atoms): 272 s on 16 vCPUs (AMD EPYC).", "r²SCAN+rVV10 potentials and edges of a bulk crystal in our DFT code (3 atoms): 7 s on 16 vCPUs (Intel Xeon).", "HSE06 band edges of a bulk crystal in our DFT code (3 atoms): 8 s on 16 vCPUs (Intel Xeon).", "r²SCAN+rVV10 relaxation of a slab in our DFT code, 5 runs (18 to 81 atoms): 40 to 1,104 s each on 16 vCPUs (AMD EPYC, Intel Xeon).", "r²SCAN+rVV10 single point of a slab in our DFT code, 5 runs (18 to 81 atoms): 27 to 395 s each on 16 vCPUs (AMD EPYC, Intel Xeon)."]}